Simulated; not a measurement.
{"material": "amorphous Si₅₅Al₄₅ oxynitride with 28% N", "family": "silicate, aluminate and oxynitride glasses", "design": {"Al": 45, "Mg": 0, "Sr": 0, "La": 0, "Y": 0, "Sc": 0, "Ta": 0, "Ti": 0, "nitrogen": 28}, "nominal_atomic_percent": {"Si": 21.51, "Al": 17.6, "O": 43.84, "N": 17.05}, "method": "One small cell of this glass, which a learned potential quenched from the melt. r²SCAN in the DFT code relaxed the atoms without spin, in a cell whose volume the potential had set, and HSE06 was run on the result. A gap lies between a cell's highest filled and lowest empty levels at Γ, so tail and defect states count. The formation energy is from the elements' crystals and O₂ and N₂ molecules, with no correction. The quench is many orders of magnitude faster than any real melt's, and the glass has no hydrogen or pores, so a deposited film may be denser or lighter. This composition may crystallise, unmix or lose nitrogen when it is really melted.", "check_against_measurements": "None of these values has been checked against measurements.", "atoms_in_the_cell": {"Al": 14, "N": 14, "O": 36, "Si": 18}, "shows_crystalline_order": false, "formation_energy_ev_per_atom": -2.413, "r2scan_gap_ev": 3.838, "hse06_gap_ev": 4.796, "relaxation": {"converged": true, "steps": 6, "energy_change_ev": -0.072, "largest_force_left_ev_per_angstrom": 0.02}, "structure_from_the_learned_potential": {"cubic_cell_side_angstrom": 10.013, "positions_angstrom": {"Al": [[6.452, 6.777, 9.899], [5.907, 9.753, 9.381], [1.378, 0.703, 7.312], [7.503, 0.292, 3.162], [5.468, 6.249, 2.832], [2.701, 8.405, 3.772], [8.948, 0.137, 5.895], [2.434, 2.825, 1.727], [1.59, 5.664, 0.532], [1.482, 3.614, 6.28], [9.758, 2.319, 1.907], [1.482, 1.257, 4.113], [8.011, 7.649, 7.582], [8.143, 7.35, 4.421]], "N": [[9.733, 7.312, 8.311], [4.557, 8.868, 0.377], [9.292, 5.876, 4.319], [4.684, 6.204, 9.621], [6.651, 2.165, 7.255], [0.376, 4.762, 9.284], [2.771, 4.092, 0.28], [5.715, 9.969, 2.778], [6.427, 6.683, 4.301], [2.056, 7.292, 9.911], [1.063, 7.796, 3.265], [1.733, 5.385, 6.97], [5.126, 1.827, 4.859], [3.158, 0.422, 6.627]], "O": [[0.638, 0.521, 5.577], [1.46, 2.573, 7.852], [8.404, 8.451, 5.944], [1.012, 5.38, 2.108], [8.532, 8.747, 3.22], [6.887, 8.232, 8.921], [8.413, 1.347, 2.243], [0.024, 3.413, 5.397], [3.866, 2.065, 2.305], [7.709, 5.564, 9.811], [3.671, 8.108, 7.995], [6.3, 7.377, 1.64], [7.464, 3.668, 5.136], [2.674, 7.909, 5.597], [1.166, 9.602, 8.61], [4.124, 7.678, 2.901], [2.147, 5.674, 4.396], [3.117, 0.167, 3.828], [1.2, 2.656, 2.979], [4.308, 5.956, 5.943], [4.914, 4.878, 1.882], [1.07, 2.252, 0.497], [0.68, 0.291, 2.799], [4.831, 1.013, 8.831], [9.047, 0.91, 7.457], [5.346, 3.564, 9.453], [5.142, 8.491, 5.91], [9.003, 5.188, 6.908], [8.5, 3.055, 8.96], [7.338, 0.741, 9.492], [2.464, 2.503, 5.259], [7.686, 0.976, 4.913], [9.905, 8.62, 0.814], [4.135, 2.953, 7.16], [6.732, 6.6, 6.968], [8.974, 3.807, 1.401]], "Si": [[4.479, 4.669, 0.297], [8.882, 4.539, 5.367], [5.247, 2.448, 8.262], [5.68, 6.885, 5.797], [3.698, 7.613, 9.545], [3.722, 8.876, 6.609], [0.245, 5.78, 7.796], [7.92, 1.687, 8.348], [3.802, 1.856, 5.992], [0.701, 8.273, 9.394], [6.718, 2.25, 5.532], [0.05, 8.872, 2.426], [8.719, 4.332, 9.941], [0.79, 6.115, 3.514], [4.53, 1.055, 3.375], [2.709, 6.193, 5.837], [1.438, 3.338, 9.332], [5.156, 8.61, 1.908]]}}, "structure_relaxed_by_dft": {"cubic_cell_side_angstrom": 10.013, "positions_angstrom": {"Al": [[6.453, 6.779, 9.888], [5.899, 9.771, 9.383], [1.359, 0.696, 7.311], [7.496, 0.284, 3.161], [5.499, 6.217, 2.836], [2.714, 8.38, 3.772], [8.948, 0.127, 5.885], [2.438, 2.826, 1.721], [1.591, 5.663, 0.546], [1.494, 3.62, 6.279], [9.745, 2.285, 1.904], [1.48, 1.255, 4.095], [8.002, 7.631, 7.594], [8.142, 7.348, 4.427]], "N": [[9.734, 7.319, 8.312], [4.564, 8.866, 0.377], [9.297, 5.878, 4.324], [4.69, 6.209, 9.619], [6.66, 2.177, 7.252], [0.373, 4.77, 9.299], [2.776, 4.103, 0.28], [5.714, 9.952, 2.78], [6.426, 6.673, 4.323], [2.053, 7.294, 9.927], [1.064, 7.814, 3.256], [1.718, 5.39, 6.959], [5.126, 1.822, 4.854], [3.149, 0.428, 6.631]], "O": [[0.643, 0.514, 5.559], [1.456, 2.581, 7.849], [8.394, 8.443, 5.955], [1.035, 5.387, 2.123], [8.535, 8.75, 3.224], [6.898, 8.247, 8.934], [8.352, 1.366, 2.231], [0.029, 3.419, 5.402], [3.874, 2.062, 2.304], [7.697, 5.547, 9.826], [3.655, 8.106, 7.993], [6.303, 7.361, 1.651], [7.475, 3.671, 5.117], [2.668, 7.917, 5.605], [1.167, 9.612, 8.629], [4.13, 7.661, 2.89], [2.156, 5.704, 4.394], [3.112, 0.156, 3.814], [1.202, 2.657, 2.97], [4.296, 5.96, 5.934], [4.925, 4.863, 1.873], [1.082, 2.261, 0.497], [0.653, 0.328, 2.757], [4.821, 1.012, 8.809], [9.067, 0.904, 7.448], [5.334, 3.548, 9.458], [5.144, 8.496, 5.931], [8.997, 5.194, 6.909], [8.534, 3.048, 8.956], [7.332, 0.761, 9.477], [2.476, 2.516, 5.253], [7.675, 0.971, 4.916], [9.892, 8.627, 0.815], [4.141, 2.95, 7.149], [6.711, 6.594, 6.994], [8.981, 3.791, 1.411]], "Si": [[4.483, 4.676, 0.285], [8.884, 4.541, 5.37], [5.248, 2.447, 8.256], [5.673, 6.886, 5.814], [3.697, 7.606, 9.543], [3.724, 8.883, 6.616], [0.24, 5.781, 7.804], [7.938, 1.689, 8.334], [3.806, 1.852, 5.987], [0.702, 8.275, 9.407], [6.722, 2.256, 5.532], [0.054, 8.887, 2.421], [8.72, 4.317, 9.959], [0.79, 6.133, 3.519], [4.534, 1.042, 3.366], [2.702, 6.209, 5.843], [1.44, 3.343, 9.331], [5.16, 8.591, 1.905]]}}, "run_times": ["a learned potential's quench at 7 K/ps in LAMMPS, 4 melts to a run, 4 runs (399 atoms): 4,102 to 4,441 s each on 4 vCPUs (AMD EPYC).", "a learned potential's quench of 6 small cells in LAMMPS (82 atoms): 228 s on 4 vCPUs (AMD EPYC).", "r²SCAN relaxation, 6 runs (79 to 82 atoms): 24 to 34 s each on 16 vCPUs (AMD EPYC).", "r²SCAN single point, 6 runs (79 to 82 atoms): 8 to 11 s each on 16 vCPUs (AMD EPYC).", "HSE06 single point, 6 runs (79 to 82 atoms): 17 to 22 s each on 16 vCPUs (AMD EPYC)."]}